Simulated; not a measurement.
{"formula": "Y3Ni8Rh", "space_group": "R-3m", "property": "Bader charges", "method": {"name": "r²SCAN, with Bader's analysis of the density", "program": "our DFT code", "known_error": "In our tests on over 100 crystals, our DFT code's and VASP's mean charges of an element differed by 0.01 e in the median, and by about 0.3 e at most, in perchlorates, where our DFT code's match a calculation with all the electrons."}, "notes": ["Sites are numbered by element in the order of the structure's list, and are given only where an element's atoms differ by 0.05 e or more.", "A Bader charge is not an oxidation state: in a salt it's usually smaller, and in an alloy it also counts how the atoms share the space.", "Our own script averages the atoms' charges, and gives any maximum of the density on a bond between two like atoms of a non-metal or metalloid to those atoms.", "Electrons between the atoms, as in an electride, count as an atom's unless the density has a maximum there."], "caution": "The crystal's structure or ground state is in some doubt; see the notes after the results.", "values": {"mean_charges_e": {"Y": 1.61, "Ni": -0.46, "Rh": -1.19}, "charges_of_unlike_sites_e": {"Y1": 1.7, "Y2": 1.56, "Ni1": -0.35, "Ni2": -0.49}, "mean_basin_volumes_Å3": {"Y": 14.3, "Ni": 13.9, "Rh": 19.9}}, "structure": {"cell": {"a": 4.923, "c": 24.822}, "sites": [["Y", "3a", 0, 0, 0], ["Y", "6c", 0, 0, 0.1375], ["Ni", "6c", 0, 0, 0.3335], ["Ni", "18h", 0.1654, 0.8346, 0.2547], ["Rh", "3b", 0, 0, 0.5]], "relaxed_in": "r²SCAN", "starting_structure": "a guess, made by putting other elements into another crystal's structure, and relaxing or resizing it with learned potentials"}, "ground_state": {"method": "r²SCAN", "program": "our DFT code", "energy_above_hull_meV_per_atom": 5, "magnetic_order": "ferromagnetic", "kind_of_order_is_decided_in_this_method": false}, "notes_on_the_results": {"notes": ["The remaining notes are on the crystal's structure and ground state.", "The magnetic order is undecided, since the lowest states are too close to rank with confidence. DFT often gives a metal weak moments that the real one lacks, so this one's may not be real."]}, "run_times": {"this_property": ["Our DFT code, r²SCAN single point with Bader charges (12 atoms, 512 k-points, spin-polarised): 37 s on 16 vCPUs (AMD EPYC)."]}}